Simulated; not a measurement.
{"property": "ideal tensile strength", "host": "IrO2", "host_structure": "rutile-type", "load": "tension along [1 1 0]", "series": ["Ideal strengths of rutile-type IrO2", "The ideal strength of rutile-type crystals in tension along [1 1 0]"], "definition": "The crystal is stretched along [1 1 0], which is z, with its atoms and the other five stresses relaxed. The x axis is along [0 0 1]. The ideal strength is the first peak of the true stress against the engineering strain, along a path that keeps the cell's periodicity and the symmetry that the load leaves. It is an upper bound for a crystal with no defects, and real ones usually fail far below it.", "method": "r²SCAN, PBEsol and RPBE each relaxed the crystal and followed its own path, in VASP 6.6.1 (a patched build), in a cell of 6 atoms with 1,458 k-points and Methfessel–Paxton smearing of 0.2 eV. All values are from plane waves to 600 eV and the PAW datasets Ir_sv_GW and O_GW_new. Stresses were corrected for the basis's Pulay stress. An optimiser of ours relaxed whatever the load's symmetry leaves free, until what was left should change the stress by about 1% or 0.02 GPa, though a point, even the peak, can be some 6% high where the crystal is about to give way. The highest point was then nudged, within that symmetry, and relaxed again more tightly. A fall of under 2% or 0.12 GPa isn't counted as a peak. The peak is the highest calculated point, so its strain can be off by half a step, and its stress can be about 2% low. The runs had no spin, and at the highest stress a start from parallel moments found no lower state. r²SCAN's path was tested near its highest stress, and further back if it was unstable there. The test took the phonons by finite displacements (Phonopy), at the 4 wavevectors of a supercell of 24 atoms with 192 k-points, and long waves in every direction from the elastic constants under that stress. It misses instabilities at other wavevectors, and any that has healed by that strain. Wavevectors are in the conventional cell's reciprocal vectors. There is no spin–orbit coupling, zero-point motion or temperature.", "known_errors": "On the cases calculated so far, the main method missed its check against published measurements, most of them taken from abstracts or at second hand: the limit in tension should be at least the strength of the best whiskers, nanowires and sheets, and was 2.4 times that at the median of 31 axes. But it was over 10% below in 5, mostly fcc metals along [1 1 0], whose measurements are themselves doubtful. Over all, the order was right in 84% of the pairs whose measurements differ by over 30%. In a sample of cases, a finer k-mesh with less smearing moved most peaks by under 1%, but several metals' by up to 7%. Where a curve pauses, the mesh can also decide whether that pause counts as the first peak, and so change the value severalfold. Single points in a second code, our DFT code, on the same structures gave most peak stresses within 2%, and all over 1 GPa within 6%. A metal's first slope is less certain than its peak. ", "peak_stress_GPa": {"r2SCAN": 39.0, "PBEsol": 36.6, "RPBE": 28.3}, "agreement": "The methods span 10.7 GPa, or 31% of their mean size.", "strain_at_the_peak_percent": {"r2SCAN": 16.3, "PBEsol": 15.0, "RPBE": 12.5}, "how_the_path_ends": {"r2SCAN, PBEsol and RPBE": "The stress passes through a smooth peak."}, "earlier_instability": "In r²SCAN the path becomes unstable at about 14.1% strain and 38.0 GPa, which is 97% of its highest stress, by a soft phonon at q = (0.5, 0.5, 0). Beyond that the crystal would leave this path. It may fail there, or turn into a less symmetric form that carries more, which wasn't followed.", "peak_stress_over_modulus_under_this_load_r2SCAN": 0.083, "unstrained_crystal": {"space_group": "P4_2/mnm (136)", "conventional_cell_to_which_the_indices_refer": {"r2SCAN": {"a_ang": 4.488, "c_ang": 3.161}, "PBEsol": {"a_ang": 4.473, "c_ang": 3.154}, "RPBE": {"a_ang": 4.567, "c_ang": 3.192}}, "modulus_under_this_load_from_the_elastic_constants_r2SCAN_GPa": 472, "the_same_from_a_parabola_through_the_path's_first_three_points_r2SCAN_GPa": 472, "structure_r2SCAN": {"cell_ang": [[0.0, 3.173, 3.173], [0.0, -3.173, 3.173], [3.161, 0.0, 0.0]], "atoms_ang": ["Ir 0.000 0.000 0.000", "Ir 1.581 0.000 3.173", "O 0.000 0.000 1.958", "O 0.000 0.000 4.388", "O 1.581 -1.958 3.173", "O 1.581 1.958 3.173"]}}, "path_r2SCAN": {"columns": ["strain_percent", "stress_GPa", "energy_meV_per_atom", "volume_change_percent", "strain_along_x_percent", "strain_along_y_percent", "the_Ir–O_bond_that_stretches_most_ang"], "rows": ["0.0 | -0.01 | 0.0 | 0.0 | 0.0 | 0.0 | 1.958", "1.0 | 4.55 | 1.5 | 0.7 | -0.3 | 0.0 | 1.974", "2.5 | 10.7 | 9.2 | 1.7 | -0.8 | -0.1 | 1.997", "5.0 | 19.7 | 34.3 | 3.4 | -1.5 | -0.1 | 2.038", "7.5 | 27.0 | 72.4 | 5.1 | -2.1 | -0.2 | 2.084", "10.0 | 32.6 | 120.8 | 6.9 | -2.6 | -0.2 | 2.136", "12.5 | 36.8 | 176.6 | 8.7 | -3.1 | -0.3 | 2.193", "15.0 | 38.8 | 237.0 | 10.7 | -3.4 | -0.3 | 2.266", "16.3 | 39.0 | 268.8 | 11.8 | -3.5 | -0.3 | 2.306", "17.5 | 38.8 | 299.0 | 12.9 | -3.6 | -0.3 | 2.345", "18.8 | 37.4 | 329.2 | 14.0 | -3.7 | -0.3 | 2.393", "20.0 | 34.8 | 357.8 | 15.2 | -3.6 | -0.4 | 2.447"]}, "tests_of_stability_r2SCAN": {"columns": ["strain_percent", "lowest_phonon", "stiffness_of_the_softest_long_wave_GPa"], "rows": ["10.0 | 2.56 THz at q = (0.5, 0.5, 0) | 28.2", "12.5 | 2.15 THz at q = (0.5, 0.5, 0) | 26.6", "15.0 | 1.68i THz at q = (0.5, 0.5, 0) | 23.7"]}, "path_PBEsol_strain_percent_and_stress_GPa": "0.0 -0.01; 1.0 4.51; 2.5 10.7; 5.0 19.5; 7.5 26.6; 10.0 32.1; 12.5 35.8; 15.0 36.6; 16.2 35.9; 17.5 33.9", "path_RPBE_strain_percent_and_stress_GPa": "0.0 0.02; 1.0 3.86; 2.5 9.1; 5.0 16.5; 7.5 22.3; 10.0 26.4; 12.5 28.3; 15.0 27.4", "at_the_highest_stress_r2SCAN": {"space_group": "Cmmm (65)", "stresses_xx_yy_zz_yz_xz_xy_GPa_tension_positive": [-0.02, 0.0, 39.0, 0.0, 0.0, 0.0], "bonds_in_the_cell_with_their_lengths_unstrained_and_here_ang": ["2 Ir–O: 1.96 to 2.31", "4 Ir–O: 1.99 to 2.06", "4 Ir–O: 1.99 to 1.97", "2 Ir–O: 1.96 to 1.92"], "structure": {"cell_ang": [[0.0, 3.163, 3.69], [0.0, -3.163, 3.69], [3.05, 0.0, 0.0]], "atoms_ang": ["Ir 0.000 0.000 0.000", "Ir 1.525 0.000 3.690", "O 0.000 0.000 2.306", "O 0.000 0.000 5.074", "O 1.525 -1.920 3.690", "O 1.525 1.920 3.690"]}}, "run_times": ["r²SCAN relaxation of the crystal, in VASP (6 atoms): 349 s on 32 vCPUs (AMD EPYC).", "r²SCAN relaxations along the path, in VASP (6 atoms): 1,017 s on 32 vCPUs (Intel Xeon).", "r²SCAN single point at the peak, and a trial of moments, in VASP (6 atoms): 342 s on 32 vCPUs (AMD EPYC).", "r²SCAN phonons and stiffness of the unstrained crystal, in VASP (24 atoms): 1,745 s on 32 vCPUs (AMD EPYC).", "r²SCAN phonons and stiffness of the strained crystal, in VASP, 3 runs (24 atoms): 4,454 to 4,899 s each on 32 vCPUs (AMD EPYC).", "PBEsol relaxation of the crystal, in VASP (6 atoms): 69 s on 32 vCPUs (AMD EPYC).", "PBEsol relaxations along the path, in VASP (6 atoms): 448 s on 32 vCPUs (Intel Xeon).", "RPBE relaxation of the crystal, in VASP (6 atoms): 79 s on 32 vCPUs (Intel Xeon).", "RPBE relaxations along the path, in VASP (6 atoms): 567 s on 32 vCPUs (AMD EPYC)."]}